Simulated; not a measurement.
{"formula": "CmWN3", "space_group": "Ama2", "property": "magnetic ordering temperature, exchange couplings and magnons", "method": {"name": "r²SCAN fit to collinear orders' energies, with a classical Monte Carlo", "program": "The DFT code and UppASD 6.0.2", "known_error": "Our tests had too few crystals with such spins to give its error."}, "notes": ["These values belong to the calculated collinear order, which may well not be the real one, and another order would have others.", "The couplings are from the energies of collinear orders, with the relaxed crystal held. 14 runs were made, in cells of up to 20 atoms. The k-meshes have 30 to 60 points.", "The Curie–Weiss temperature is much rougher than an ordering temperature, and can have the wrong sign where couplings compete.", "With the same couplings, quantum spins S would have mean-field and Curie–Weiss temperatures (S + 1)/S times as large as these classical ones.", "The remaining notes are on the crystal's structure and ground state.", "Nearly all the compounds of Cm from which the hull is built are copies of like elements' compounds, so a missing competing phase is likelier than usual.", "The gap in r²SCAN is typically 20 to 30% too narrow, by our tests.", "With spin–orbit coupling a gap in r²SCAN is usually too narrow, so it needn't be nearer the real one than the gap without.", "r²SCAN can choose the wrong magnetic order, or give one to a crystal that really has none."], "caution": "Some of these results are doubtful; see the notes after them.", "values": {"neel_temperature_K": null}, "structure": {"cell": {"a": 3.812, "b": 14.601, "c": 5.585}, "sites": [["Cm", "4b", 0.25, 0.1717, 0], ["W", "4b", 0.25, 0.4128, 0.0426], ["N", "4b", 0.25, 0.0548, 0.6197], ["N", "4b", 0.25, 0.3068, 0.2268], ["N", "4b", 0.25, 0.3786, 0.7332]], "relaxed_in": "r²SCAN", "starting_structure": "a guess, made by putting other elements into another crystal's structure, with its cell estimated from like compounds, by learned potentials and a fit to DFT's volumes"}, "ground_state": {"method": "r²SCAN", "program": "dft", "energy_above_hull_meV_per_atom": 19, "magnetic_order": "antiferromagnetic"}, "notes_on_the_results": {"notes": ["Because of the f moments of Cm, none of the figures below is given as a value.", "They are fitted to E = −Σ J e·e over pairs of unit vectors, so a positive J favours parallel spins. There are 6 couplings, out to 7.7 Å, which take in those of longer bonds. The fit has no separate term for 3 bonds within that reach, the shortest at 6.76 Å, so their couplings are either missing or taken in by others. The model lacks a coupling between spins two steps apart along a row of neighbours, at 7.6 Å, which no order in a merely doubled cell can show. The fit misses the energies by 0.01 meV per spin, where those energies span 18 meV per spin. The spins are Cm 7.0 μB, by the orders' net moments. Spin–orbit coupling is left out, and the functional describes the f moments of Cm badly, so what follows may be far from the truth.", "The chief couplings in meV, each with the first atom's number of such neighbours and how their spins lie: Cm–Cm −4.80 (2 at 3.81 Å, opposed), −3.29 (4 at 4.08 Å, half opposed), −0.28 (2 at 5.36 Å, half opposed), −0.38 (2 at 5.59 Å, parallel), −0.29 (4 at 6.76 Å, opposed), −0.06 (4 at 7.74 Å, half opposed).", "All of one atom's couplings add up to: Cm +10.0 meV. In such a sum each counts as positive where it favours this order. In the model, parallel spins lie 18 meV per spin above this order, with the structure held.", "Cooled in UppASD, the model ends in a spiral or canted state, 1.1 meV per spin below this order. That gain is 18.4% of the cooled state's energy. In that state the Cm–Cm pairs at 4.08 Å that are parallel in this order have a mean cosine of −0.31, and the Cm–Cm pairs at 4.08 Å that are opposed in this order have a mean cosine of −0.31.", "In a classical Monte Carlo (UppASD) the cooled state orders at 18 K, against 47 K in mean field. That state isn't the collinear order that was calculated. In one direction its order has next to no stiffness, since its layers or chains are hardly coupled or since couplings cancel, and a lone layer or chain of such spins never quite orders. So the Monte Carlo's figure is only an estimate: the temperature at which the order spreads across the finite sample that was simulated, or across one of its layers. Whether and where the real crystal orders would depend on its anisotropy and on quantum fluctuations, which are left out. The Curie–Weiss temperature is −99 K for these classical spins.", "The remaining notes are on the crystal's structure and ground state.", "The crystal lies 19 meV per atom above another structure of this formula, one built by analogy with a form of YWN₃, in space group C2/c."]}, "run_times": {"this_property": ["r²SCAN single point, 13 runs (spin-polarised): from 49 s (10 atoms, 60 k-points) to 3.1 min (20 atoms, 30 k-points) on 4 vCPUs (Intel Xeon), summing to 28 min.", "r²SCAN single point (20 atoms, 30 k-points, spin-polarised): 29 s on 16 vCPUs (Intel Xeon).", "UppASD, classical Heisenberg Monte Carlo temperature scan with the model's ground state (4 spins and 36 couplings per cell, supercells of some thousands of spins): 15 s on 16 vCPUs (Intel Xeon).", "Together these used 2.0 vCPU-hours."]}}